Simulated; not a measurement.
{"formula": "Sr2Pd9Al16", "space_group": "Immm", "property": "Bader charges", "method": {"name": "r²SCAN, with Bader's analysis of the density", "program": "our DFT code", "known_error": "In our tests on over 100 crystals, our DFT code's and VASP's mean charges of an element differed by 0.01 e in the median, and by about 0.3 e at most, in perchlorates, where our DFT code's match a calculation with all the electrons."}, "notes": ["Sites are numbered by element in the order of the structure's list, and are given only where an element's atoms differ by 0.05 e or more.", "A Bader charge is not an oxidation state: in a salt it's usually smaller, and in an alloy it also counts how the atoms share the space.", "Our own script averages the atoms' charges, and gives any maximum of the density on a bond between two like atoms of a non-metal or metalloid to those atoms.", "Electrons between the atoms, as in an electride, count as an atom's unless the density has a maximum there."], "structure": {"cell": {"a": 4.207, "b": 11.772, "c": 18.516}, "sites": [["Sr", "4i", 0, 0, 0.2304], ["Pd", "2a", 0, 0, 0], ["Pd", "4h", 0, 0.2647, 0.5], ["Pd", "4j", 0.5, 0, 0.3796], ["Pd", "8l", 0, 0.3123, 0.3417], ["Al", "4g", 0, 0.3821, 0], ["Al", "4j", 0.5, 0, 0.0833], ["Al", "8l", 0, 0.1197, 0.3959], ["Al", "8l", 0, 0.1722, 0.0804], ["Al", "8l", 0, 0.3029, 0.204]], "relaxed_in": "r²SCAN", "starting_structure": "a guess, made by putting other elements into another crystal's structure, and relaxing or resizing it with learned potentials"}, "values": {"mean_charges_e": {"Sr": 1.35, "Pd": -2.92, "Al": 1.48}, "charges_of_unlike_sites_e": {"Pd1": -3.17, "Pd2": -2.29, "Pd3": -3.29, "Pd4": -3.0, "Al1": 1.39, "Al2": 1.42, "Al3": 1.64, "Al4": 1.56, "Al5": 1.29}, "mean_basin_volumes_Å3": {"Sr": 18.2, "Pd": 30.0, "Al": 9.5}}, "ground_state": {"method": "r²SCAN", "program": "our DFT code", "energy_above_hull_meV_per_atom": 3, "magnetic_order": "none"}, "run_times": {"this_property": ["Our DFT code, r²SCAN single point with Bader charges (27 atoms, 216 k-points): 38 s on 16 vCPUs (AMD EPYC)."]}}